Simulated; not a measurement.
{"formula": "WAl3", "space_group": "C2/m", "property": "Bader charges", "method": {"name": "r²SCAN, with Bader's analysis of the density", "program": "our DFT code", "known_error": "In our tests on over 100 crystals, our DFT code's and VASP's mean charges of an element differed by 0.01 e in the median, and by about 0.3 e at most, in perchlorates, where our DFT code's match a calculation with all the electrons."}, "notes": ["Sites are numbered by element in the order of the structure's list, and are given only where an element's atoms differ by 0.05 e or more.", "A Bader charge is not an oxidation state: in a salt it's usually smaller, and in an alloy it also counts how the atoms share the space.", "Our own script averages the atoms' charges, and gives any maximum of the density on a bond between two like atoms of a non-metal or metalloid to those atoms.", "Electrons between the atoms, as in an electride, count as an atom's unless the density has a maximum there.", "The values leave out spin–orbit coupling."], "caution": "The crystal's structure or ground state is in some doubt; see the notes after the results.", "values": {"mean_charges_e": {"W": -3.67, "Al": 1.22}, "charges_of_unlike_sites_e": {"W1": -3.44, "W2": -3.89, "Al1": 1.12, "Al2": 1.34, "Al3": 1.36, "Al4": 1.42, "Al5": 0.86, "Al6": 1.22}, "mean_basin_volumes_Å3": {"W": 32.6, "Al": 9.1}}, "structure": {"cell": {"a": 16.342, "b": 3.61, "c": 8.299, "beta": 102.08}, "sites": [["W", "4i", 0.0734, 0, 0.1779], ["W", "4i", 0.3063, 0, 0.2727], ["Al", "4i", 0.0642, 0, 0.6769], ["Al", "4i", 0.1876, 0, 0.9705], ["Al", "4i", 0.189, 0, 0.4788], ["Al", "4i", 0.3117, 0, 0.7807], ["Al", "4i", 0.433, 0, 0.5788], ["Al", "4i", 0.4397, 0, 0.0852]], "relaxed_in": "r²SCAN", "starting_structure": "a guess, made by putting other elements into another crystal's structure, and relaxing or resizing it with learned potentials"}, "ground_state": {"method": "r²SCAN", "program": "our DFT code", "energy_above_hull_meV_per_atom": 0, "magnetic_order": "none"}, "notes_on_the_results": {"notes": ["The remaining notes are on the crystal's structure and ground state.", "The ground state's bands, in r²SCAN, touch or overlap only slightly, and that functional can close a real gap."]}, "run_times": {"this_property": ["Our DFT code, r²SCAN single point with Bader charges (16 atoms, 450 k-points): 37 s on 16 vCPUs (AMD EPYC)."]}}